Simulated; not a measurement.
{"formula": "LiCmSiO4", "space_group": "P2_1/c", "property": "magnetic ordering temperature, exchange couplings and magnons", "method": {"name": "r²SCAN fit to collinear orders' energies, with a classical Monte Carlo", "program": "The DFT code and UppASD 6.0.2", "known_error": "Our tests had too few crystals with such spins to give its error."}, "notes": ["These values belong to the calculated collinear order, which may well not be the real one, and another order would have others.", "The couplings are from the energies of collinear orders, with the relaxed crystal held. 14 runs were made, in cells of up to 56 atoms. The k-meshes have 12 to 24 points.", "The Curie–Weiss temperature is much rougher than an ordering temperature, and can have the wrong sign where couplings compete.", "With the same couplings, quantum spins S would have mean-field and Curie–Weiss temperatures (S + 1)/S times as large as these classical ones.", "The remaining notes are on the crystal's structure and ground state.", "Nearly all the compounds of Cm from which the hull is built are copies of like elements' compounds, so a missing competing phase is likelier than usual.", "The gap in r²SCAN is typically 20 to 30% too narrow, by our tests.", "With spin–orbit coupling a gap in r²SCAN is usually too narrow, so it needn't be nearer the real one than the gap without.", "r²SCAN can choose the wrong magnetic order, or give one to a crystal that really has none."], "caution": "Some of these results are doubtful; see the notes after them.", "values": {"neel_temperature_K": null}, "structure": {"cell": {"a": 5.516, "b": 6.317, "c": 11.09, "beta": 113.2}, "sites": [["Li", "4e", 0.0767, 0.1325, 0.428], ["Cm", "4e", 0.4408, 0.6184, 0.6504], ["Si", "4e", 0.09, 0.6517, 0.3571], ["O", "4e", 0.1732, 0.6634, 0.9686], ["O", "4e", 0.2132, 0.0674, 0.9409], ["O", "4e", 0.2282, 0.1411, 0.2239], ["O", "4e", 0.2321, 0.6613, 0.2522]], "relaxed_in": "r²SCAN", "starting_structure": "a guess, made by putting other elements into another crystal's structure, with its cell estimated from like compounds, by learned potentials and a fit to DFT's volumes"}, "ground_state": {"method": "r²SCAN", "program": "dft", "energy_above_hull_meV_per_atom": 3, "magnetic_order": "antiferromagnetic"}, "notes_on_the_results": {"notes": ["Because of the f moments of Cm, none of the figures below is given as a value.", "They are fitted to E = −Σ J e·e over pairs of unit vectors, so a positive J favours parallel spins. There are 7 couplings, out to 6.3 Å, which take in those of longer bonds. Of the couplings, 3 are too small to tell from none, and taken as none. The fit has no separate term for one bond within that reach, at 6.32 Å, so its coupling is either missing or taken in by others. The fit misses the energies by 0.02 meV per spin, where those energies span 9.4 meV per spin. The spins are Cm 7.0 μB, by the orders' net moments. Spin–orbit coupling is left out, and the functional describes the f moments of Cm badly, so what follows may be far from the truth. One of the orders lies 0.19 meV per spin below the calculated order.", "The chief couplings in meV, each with the first atom's number of such neighbours and how their spins lie: Cm–Cm −3.53 (2 at 3.76 Å, opposed), −2.17 (1 at 3.94 Å, opposed), +0.05 (1 at 4.92 Å, opposed), −0.08 (2 at 5.52 Å, parallel).", "All of one atom's couplings add up to: Cm +9.01 meV. In such a sum each counts as positive where it favours this order. In the model, parallel spins lie 9.2 meV per spin above this order, with the structure held.", "Cooled in UppASD, the model ends in another collinear order, 0.21 meV per spin below this order. That gain is 4.5% of the cooled state's energy. In that state the Cm–Cm pairs at 4.92 Å that are opposed in this order have a mean cosine of +1.00, and the Cm–Cm pairs at 5.52 Å that are parallel in this order have a mean cosine of −1.00.", "In a classical Monte Carlo (UppASD) the cooled state orders at 18 K, against 37 K in mean field. That state isn't the collinear order that was calculated. In one direction its order has next to no stiffness, since its layers or chains are hardly coupled or since couplings cancel, and a lone layer or chain of such spins never quite orders. So the Monte Carlo's figure is only an estimate: the temperature at which the order spreads across the finite sample that was simulated, or across one of its layers. Whether and where the real crystal orders would depend on its anisotropy and on quantum fluctuations, which are left out. The Curie–Weiss temperature is −36 K for these classical spins."]}, "run_times": {"this_property": ["r²SCAN single point, 3 runs (28 atoms, 24 k-points, spin-polarised): 32 to 41 s each on 4 vCPUs (AMD EPYC), summing to 1.9 min.", "r²SCAN single point, 11 runs (spin-polarised): from 13 s (28 atoms, 24 k-points) to 31 s (56 atoms, 12 k-points) on 16 vCPUs (AMD EPYC), summing to 4.6 min.", "UppASD, classical Heisenberg Monte Carlo temperature scan with the model's ground state (4 spins and 12 couplings per cell, supercells of some thousands of spins): 32 s on 16 vCPUs (AMD EPYC).", "Together these used 89 vCPU-minutes."]}}